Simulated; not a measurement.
{"formula": "CsTlVS3", "space_group": "P-1", "property": "effective masses", "method": {"name": "r²SCAN+rVV10 without spin–orbit coupling or phonons, as the bare bands' conductivity masses, averaged over each edge's carriers at 300 K", "program": "The DFT code and BoltzTraP2 26.3.1"}, "notes": ["A carrier's mass is the harmonic mean over directions.", "The distance to the next band is the least at one k-point, among the states within 0.1 eV of the edge.", "Coordinates of k are in the reciprocal axes of the conventional cell.", "The remaining notes are on the crystal's structure and ground state.", "Without spin–orbit coupling, a narrow gap in r²SCAN+rVV10 of a compound of Sb, Te, Hg or Tl can be too wide as well as too narrow."], "caution": "Some of these results are doubtful; see the notes after them.", "values": {"electron_mass_mₑ": 3.5, "electron_masses_by_direction_mₑ": {"at 10° from [1−1−1]": 2.0, "at 18° from [1−11]": 4.3, "at 16° from [110]": 7.4}, "electron_density_of_states_mass_mₑ": 3.8, "effective_density_of_conduction_states_at_300_K_per_cm3": 1.8e+20, "conduction_bottom_at": "Γ", "distance_to_the_next_conduction_band_eV": 0.4, "hole_mass_mₑ": 3.9, "hole_masses_by_direction_mₑ": {"at 4° from a": 1.9, "at 9° from [1−1−1]": 5.0, "at 18° from [01−1]": 21}, "hole_density_of_states_mass_mₑ": 5.2, "effective_density_of_valence_states_at_300_K_per_cm3": 3e+20, "valence_top_at": "zone-boundary point k = (0.5, 0, 0)", "distance_to_the_next_valence_band_eV": 1.34}, "structure": {"cell": {"a": 7.026, "b": 7.851, "c": 8.469, "alpha": 72.87, "beta": 64.9, "gamma": 57.38}, "sites": [["Cs", "2i", 0.1721, 0.4132, 0.1761], ["Tl", "2i", 0.4007, 0.8158, 0.379], ["V", "2i", 0.1086, 0.9518, 0.8292], ["S", "2i", 0.0708, 0.1656, 0.6016], ["S", "2i", 0.244, 0.0184, 0.9858], ["S", "2i", 0.3414, 0.6487, 0.7475]], "relaxed_in": "r²SCAN+rVV10", "starting_structure": "a guess, made by putting other elements into another crystal's structure, and relaxing or resizing it with learned potentials"}, "ground_state": {"method": "r²SCAN+rVV10", "program": "dft", "energy_above_hull_meV_per_atom": 12, "magnetic_order": "none"}, "notes_on_the_results": {"notes": ["The gap of these bands, 0.77 eV, is well under HSE06's with spin–orbit coupling, 1.89, so their edges may be other states than the real ones, or have other shapes."], "on_the_method": {"known_error": "We have no test on bands as narrow as its electrons' and holes', whose masses depend strongly on the functional, and whose real carriers often hop as small polarons."}}, "run_times": {"this_property": ["r²SCAN+rVV10 single point with band energies, 5 runs (12 atoms, 80 k-points): from 12 s (bands at 92 k-points) to 28 s (bands at 320 k-points) on 16 vCPUs, summing to 91 s.", "BoltzTraP2, band interpolation and Boltzmann transport (12 atoms, 3 bands, 356 irreducible k-points): 2 s on 4 vCPUs (AMD EPYC).", "Together these used 24 vCPU-minutes."]}}